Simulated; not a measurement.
{"formula": "CuIr2O6", "space_group": "P4_2/mnm", "property": "orbital make-up of the electronic states", "method": {"name": "r²SCAN+U (U = 3 eV on Cu), with Löwdin's projections of the states", "program": "our DFT code", "known_error": "In our tests on eleven compounds of Cr to Ni, VASP's U, which acts on other orbitals than our DFT code's, gave the d states 1 to 9 points more of the valence edge, in one made the lowest empty state another band's, and moved the d states' centre up by up to 0.4 eV and the anion's p down by up to 0.6 in the five where those were compared, while another choice of orbitals often changes a share by 10 to 60% of itself."}, "notes": ["Our DFT code projects the states on free atoms' orbitals, made orthogonal by Löwdin's method, and our own script averages over energy, so counts and shares are approximate.", "A shell's centre is the mean energy of the middle 80% of its filled states, over all its element's atoms, and its marks are the means around their 10% and 90% points. Its count includes its share of the bonds, so a formally empty shell has one too.", "What a shell has below the lowest energy that is counted, as in the 2s bands of N, O and F, is left out, so its count can be short.", "Energies are from the Fermi level, and states are counted down to −12 eV. A shell may have gaps between its marks, so its centre is a mean and needn't be a level. Weight in a distant band can pull a mark far out, and the centre too.", "The U lowers the filled states of the shell that it acts on and raises the empty ones, so these figures depend on its size.", "Densities of states are of both spins, and are converged to about 5%, except beside narrow peaks and in dips. Those at the Fermi level are averaged over about 0.1 eV, so beside a steep edge they take in its tail.", "The rest of the states lies in shells that aren't named, such as most elements' outer s, or in no orbital, as between the atoms. Most metals' empty p shells aren't projected on, so their neighbours' counts and shares take in part of that weight.", "These states are calculated without spin–orbit coupling, which would split Ir 5d.", "The remaining notes are on the crystal's structure and ground state.", "r²SCAN+U can choose the wrong magnetic order, or give one to a crystal that really has none."], "caution": "The crystal's structure or ground state is in some doubt; see the notes after the results.", "values": {"filled_shells": {"Cu 3d": {"electrons_per_atom": 9.1, "centre_eV": -4.21, "lower_mark_eV": -6.7, "upper_mark_eV": -1.8}, "Ir 5d": {"electrons_per_atom": 6.4, "centre_eV": -4.26, "lower_mark_eV": -8.1, "upper_mark_eV": -0.7}, "O 2p": {"electrons_per_atom": 4.9, "centre_eV": -4.68, "lower_mark_eV": -7.9, "upper_mark_eV": -1.4}}, "states_at_the_fermi_level_per_eV_per_atom": 0.36, "mean_states_per_eV_per_atom_in_ranges_from_the_fermi_level": {"−1.5 to 0 eV": 0.5, "−0.3 to 0 eV": 0.35, "0 to 0.3 eV": 0.63, "0 to 1.5 eV": 0.37}, "shares_at_the_fermi_level_percent": {"O 2p": 46, "Ir 5d": 42, "Cu 3d": 9, "the rest": 3}, "states_at_the_fermi_level_per_eV_per_atom_of_its_element": {"Cu 3d": 0.28, "Ir 5d": 0.68, "O 2p": 0.25}}, "structure": {"cell": {"a": 4.461, "c": 9.385}, "sites": [["Cu", "2a", 0, 0, 0], ["Ir", "4e", 0, 0, 0.3324], ["O", "4f", 0.3088, 0.3088, 0], ["O", "8j", 0.3025, 0.3025, 0.3292]], "relaxed_in": "r²SCAN+U (U = 3 eV on Cu)", "starting_structure": "a guess, made by putting other elements into another crystal's structure, and relaxing or resizing it with learned potentials"}, "ground_state": {"method": "r²SCAN+U", "program": "our DFT code", "energy_above_hull_meV_per_atom": 0, "magnetic_order": "antiferromagnetic"}, "notes_on_the_results": {"notes": ["Within 1.5 eV of the Fermi level the density of states, per eV and atom and averaged over about 0.1 eV, is highest (0.82) at the lower end of that range. Within 1.5 eV of the Fermi level it is lowest (0.019) at the upper end of that range.", "The remaining notes are on the crystal's structure and ground state.", "The electrons with a U may settle in several states, and this is the lowest that a search found in this cell.", "The crystal comes out as a metal with its U, which suits insulators: a U favours moments, and an order of charges or orbitals that would open a gap can be missed."]}, "run_times": {"this_property": ["Our DFT code, r²SCAN+U single point with density of states (36 atoms, 6×6×6 k-mesh, 11×11×11 k-mesh for the density of states, spin-polarised): 3.8 min on 16 vCPUs (AMD EPYC)."]}}